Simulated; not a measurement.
{"material": "P-3c1 Mg₄Nb₂O₉(0001) on R-3m GeSb₂Te₄(0001)", "family": "junctions of semiconductors and insulators", "design": {"substrate": "GeSb2Te4", "film": "Mg4Nb2O9", "fit": 1}, "method": "One abrupt interface between two stoichiometric slabs in vacuum, at 0 K, with the film strained to the substrate. Indices are on the axes of each space group's standard setting. Each crystal was relaxed beforehand in r²SCAN+rVV10 in VASP. The learned potential PET-MAD ranked its faces and endings, and with D3 chose the arrangement, and but for magnetic metals and some other magnets set the film's thinning and inner displacements and each slab's far face, which DFT holds as they are. r²SCAN+rVV10 in our DFT code (PAW, 480 eV, dipole correction) relaxed up to 6 Å on each side of the interface, and the same atoms of each slab alone, for up to three pairs of endings. The values are those of the pair with the highest work of separation less the cost of its two cuts, which is the potential's less what the bare slabs gain in DFT. Band edges are those of the unstrained bulk crystals in HSE06, plus any spin–orbit shift, lined up by the atoms' potentials in each slab's middle, and followed to the interface along any field there. The spin–orbit shifts of GeSb₂Te₄ are HSE06's own, on that build. They're how far the whole zone's edges move, against the mean potential, when the coupling is turned on. The spin–orbit shifts of Mg₄Nb₂O₉ are from r²SCAN in VASP.", "check_against_measurements": {"summary": "The valence offsets were compared with published measurements on 103 pairs, whatever face was measured, and the conduction offsets on 40, many of them derived from measured gaps. They were 0.91 and 0.93 eV off (root mean square). Half of the valence offsets were within 0.38 eV, but 19 missed by over 1 eV, and the worst by 3.9 eV. Sorted afterwards, those with a face that is said to be made neutral by a partly filled plane, or with a warning of a field, did no better than predicting no change, and those with a gap of over 6 eV were about 1.2 eV off. The work and the dipole are unchecked. About a fifth of the library was added after this comparison: most of its magnets, ordered alloys and semimetals, every crystal of over 24 atoms, and those with Pr, Nd or a noble gas.", "properties": {"valence offset": {"bar": "missed, with a mean error in a change of 0.92 eV, against a bar of 0.35 and 1.76 for predicting no change", "least_change_taken_as_resolved": "0.95 eV"}, "conduction offset": {"bar": "missed, with a mean error in a change of 0.70 eV, against a bar of 0.35 and 1.42 for predicting no change", "least_change_taken_as_resolved": "0.95 eV"}}}, "known_limit": "Our DFT code often warns that a k-mesh, which is shifted off Γ, lacks the crystal's symmetry. For 107 bulk crystals with that warning, the HSE06 gaps were within 0.1 eV of VASP's. Its effect on the slabs is untested.", "warnings": ["GeSb₂Te₄ is a small ordered cell, which stands for a crystal whose mixed atoms are usually disordered. Its gap and band edges may differ from a random one's by a few tenths of an eV.", "Only those faces of Mg₄Nb₂O₉ that have small cells were tried, so it may have one of lower energy.", "Nothing tests how far the two crystals would react in time, or whether this interface could be grown. Other faces, endings or oxygen contents can give very different values."], "caution": "Some of these results are doubtful; see the notes after them.", "substrate": {"formula": "GeSb2Te4", "space_group": "R-3m", "lattice_lengths_A": [4.26, 4.26, 41.25], "face": "(0001)", "cells_in_the_ending": 1, "outer_planes_before_relaxing": "Te, Sb at 1.7 Å", "on_the_relaxed_bare_face": "each element's outermost atom lies at a depth of 0.0 Å for Te, 1.7 Å for Sb and 5.4 Å for Ge", "hse06_gap_eV": 0.12, "r2scan_rvv10_gap_without_spin_orbit_coupling_eV": 0.31, "spin_orbit_coupling_included": true, "bare_ionisation_energy_eV": 4.61, "bare_electron_affinity_eV": 4.48}, "film": {"formula": "Mg4Nb2O9", "space_group": "P-3c1", "lattice_lengths_A": [5.138, 5.138, 13.939], "face": "(0001)", "cells_in_the_ending": 1, "outer_planes_before_relaxing": "Mg, O₃ at 0.9 Å, Nb at 1.7 Å, Mg at 2.4 Å", "on_the_relaxed_bare_face": "each element's outermost atom lies at a depth of 0.0 Å for Mg, 0.5 Å for O and 1.4 Å for Nb", "note": "The lattice lengths are the unstrained crystal's, and the bare levels the strained film's.", "hse06_gap_eV": 5.25, "r2scan_rvv10_gap_without_spin_orbit_coupling_eV": 4.14, "spin_orbit_coupling_included": true, "bare_ionisation_energy_eV": 5.39, "bare_electron_affinity_eV": 0.15}, "fit": "3 cells of Mg₄Nb₂O₉(0001) on 4 of GeSb₂Te₄(0001), with [10-10] along [1-210], in 62.9 Å² and 191 atoms; the film is strained by −4.3% and −4.3% in the plane and +3.0% along its normal", "values": {"valence_offset_eV": -0.96, "conduction_offset_eV": 4.16, "work_of_separation_J_per_m2": 0.4, "shortest_distance_across_A": 3.03, "interface_dipole_eV": -0.17, "alignment": "straddling (type I), with the lower conduction edge in GeSb₂Te₄ and the higher valence edge in GeSb₂Te₄"}, "standard_errors": {}, "definitions": {"valence_offset_eV": "The film's valence edge less the substrate's.", "conduction_offset_eV": "The film's conduction edge less the substrate's.", "work_of_separation_J_per_m2": "The energy to part the interface into two relaxed slabs, with the film still strained.", "shortest_distance_across_A": "The shortest distance between an atom of the substrate and one of the film.", "interface_dipole_eV": "How far joining raises the film's levels against the substrate's, from where a common vacuum level puts them."}, "search": ["the learned potential PET-MAD, with D3's dispersion, relaxed 32 placings, and has a work of separation of 0.59 J/m² for this one", "GeSb₂Te₄ ends, before relaxing and in one cell of its face, in Te, Sb at 1.7 Å", "Mg₄Nb₂O₉ ends, before relaxing and in one cell of its face, in Mg, O₃ at 0.9 Å, Nb at 1.7 Å, Mg at 2.4 Å"], "other_endings": [], "bonding": "shortest distance across 3.03 Å (Mg–Te, the film's atom first); contacts within 1.17 times their covalent radii and 0.7 Å of both atoms' shortest: Mg–Te 4.8 per nm² at 3.03–3.07 Å", "structure": {"cell_A": [[8.52, 0.0, 0.0], [-4.26, 7.378, 0.0], [0.0, 0.0, 61.44]], "symbols": "Te Sb Te Ge Te Sb Te Te Sb Te Ge Te Sb Te Te Sb Te Ge Te Sb Te Te Sb Te Ge Te Sb Te Te Sb Te Ge Te Sb Te Te Sb Te Ge Te Sb Te Te Sb Te Ge Te Sb Te Te Sb Te Ge Te Sb Te Mg O O O Nb Mg O O O Mg Nb O O O Mg Mg O O O Nb Mg O O O Mg Nb O O O Mg Mg O O O Nb Mg O O O Mg Nb O O O Mg Mg O O O Nb Mg O O O Mg Nb O O O Mg Mg O O O Nb Mg O O O Mg Nb O O O Mg Mg O O O Nb Mg O O O Mg Nb O O O Mg Mg O O O Nb Mg O O O Mg Nb O O O Mg Mg O O O Nb Mg O O O Mg Nb O O O Mg Mg O O O Nb Mg O O O Mg Nb O O O Mg", "substrate_atoms": 56, "positions_from_the_learned_potential_A": [[0.0, 2.46, 6.98], [2.14, 1.23, 8.68], [0.0, 0.0, 10.69], [-0.0, 2.46, 12.35], [2.13, 1.23, 14.03], [2.13, 3.69, 16.04], [-0.0, 2.46, 17.74], [2.13, 1.23, 20.7], [0.0, 0.0, 22.4], [0.0, 2.46, 24.41], [2.13, 1.23, 26.1], [2.16, 3.69, 27.78], [-0.01, 2.36, 29.75], [2.12, 1.23, 31.51], [-2.13, 6.15, 6.98], [0.01, 4.92, 8.68], [-2.13, 3.69, 10.69], [-2.13, 6.15, 12.35], [-0.0, 4.92, 14.03], [-0.0, 7.38, 16.04], [-2.13, 6.15, 17.74], [-0.0, 4.92, 20.7], [-2.13, 3.69, 22.4], [-2.13, 6.15, 24.41], [-0.0, 4.92, 26.1], [-0.02, 7.35, 27.78], [-2.04, 6.19, 29.74], [-0.03, 4.95, 31.44], [4.26, 2.46, 6.98], [6.4, 1.23, 8.68], [4.26, 0.0, 10.69], [4.26, 2.46, 12.35], [6.39, 1.23, 14.03], [6.39, 3.69, 16.04], [4.26, 2.46, 17.74], [6.39, 1.23, 20.7], [4.26, 0.0, 22.4], [4.26, 2.46, 24.41], [6.39, 1.23, 26.1], [6.39, 3.69, 27.79], [4.17, 2.51, 29.75], [6.42, 1.24, 31.44], [2.13, 6.15, 6.98], [4.27, 4.92, 8.68], [2.13, 3.69, 10.69], [2.13, 6.15, 12.35], [4.26, 4.92, 14.03], [4.26, 7.38, 16.04], [2.13, 6.15, 17.74], [4.26, 4.92, 20.7], [2.13, 3.69, 22.4], [2.13, 6.15, 24.41], [4.26, 4.92, 26.1], [8.5, 0.03, 27.78], [2.13, 6.15, 29.8], [4.24, 4.89, 31.44], [2.1, 6.14, 54.46], [-2.11, 5.45, 53.95], [3.6, 0.28, 53.95], [0.53, 5.31, 53.95], [4.93, 1.22, 53.05], [-0.75, 6.14, 52.53], [3.67, 6.88, 51.55], [0.67, 7.13, 51.55], [-2.31, 6.87, 51.55], [2.09, 6.14, 50.64], [4.94, 1.22, 50.04], [0.78, 5.35, 49.18], [3.43, 5.4, 49.18], [6.32, 0.29, 49.17], [-0.74, 6.14, 48.15], [2.1, 6.14, 47.77], [0.56, 6.93, 46.74], [-2.09, 6.88, 46.74], [-0.72, 4.61, 46.74], [4.94, 1.22, 45.89], [-0.74, 6.14, 45.25], [6.19, 0.49, 44.37], [0.68, 5.13, 44.37], [3.68, 0.5, 44.37], [2.09, 6.14, 43.48], [4.93, 1.22, 42.85], [3.43, 6.88, 41.99], [2.06, 4.61, 41.99], [0.78, 6.93, 41.99], [-0.75, 6.14, 40.97], [2.09, 6.14, 40.59], [-2.09, 5.4, 39.56], [3.54, 0.29, 39.56], [0.56, 5.35, 39.56], [4.94, 1.22, 38.68], [-0.75, 6.14, 38.07], [3.66, 6.86, 37.21], [0.68, 7.14, 37.21], [-2.33, 6.89, 37.19], [2.09, 6.14, 36.23], [4.92, 1.22, 35.67], [0.79, 5.33, 34.86], [3.45, 5.41, 34.85], [6.31, 0.3, 34.86], [-0.74, 6.11, 34.11], [6.36, 3.68, 54.46], [2.15, 2.99, 53.95], [3.6, 5.2, 53.95], [4.79, 2.85, 53.95], [4.93, 6.14, 53.05], [3.51, 3.68, 52.53], [-0.59, 4.42, 51.55], [4.93, 4.67, 51.55], [1.95, 4.41, 51.55], [6.35, 3.68, 50.64], [4.94, 6.14, 50.04], [5.04, 2.89, 49.18], [-0.83, 2.94, 49.18], [-2.19, 5.21, 49.17], [3.52, 3.68, 48.15], [6.35, 3.68, 47.77], [4.82, 4.47, 46.74], [2.17, 4.42, 46.74], [3.54, 2.15, 46.74], [4.94, 6.14, 45.89], [3.52, 3.68, 45.25], [-2.33, 5.41, 44.37], [4.94, 2.67, 44.37], [3.68, 5.42, 44.37], [6.35, 3.68, 43.48], [4.93, 6.14, 42.85], [-0.83, 4.42, 41.99], [6.32, 2.15, 41.99], [5.04, 4.47, 41.99], [3.51, 3.68, 40.97], [6.35, 3.68, 40.59], [2.17, 2.94, 39.56], [3.54, 5.21, 39.56], [4.82, 2.89, 39.56], [4.93, 6.14, 38.68], [3.52, 3.68, 38.07], [-0.61, 4.39, 37.2], [4.96, 4.68, 37.19], [1.94, 4.42, 37.21], [6.35, 3.68, 36.17], [4.93, 6.15, 35.67], [5.06, 2.84, 34.78], [-0.79, 2.98, 34.78], [-2.25, 5.23, 34.78], [3.53, 3.7, 34.1], [2.1, 1.22, 54.46], [6.41, 0.53, 53.95], [-0.66, 2.74, 53.95], [0.53, 0.39, 53.95], [0.67, 3.68, 53.05], [7.77, 1.22, 52.53], [3.67, 1.96, 51.55], [0.67, 2.21, 51.55], [6.21, 1.95, 51.55], [2.09, 1.22, 50.64], [0.68, 3.68, 50.04], [0.78, 0.43, 49.18], [3.43, 0.48, 49.18], [2.06, 2.75, 49.17], [7.77, 1.22, 48.15], [2.1, 1.22, 47.77], [0.56, 2.01, 46.74], [6.43, 1.96, 46.74], [3.54, 7.07, 46.74], [0.68, 3.68, 45.89], [7.78, 1.22, 45.25], [1.93, 2.95, 44.37], [0.68, 0.21, 44.37], [-0.58, 2.96, 44.37], [2.09, 1.22, 43.48], [0.67, 3.68, 42.85], [3.43, 1.96, 41.99], [-2.2, 7.07, 41.99], [0.78, 2.02, 41.99], [7.77, 1.22, 40.97], [2.09, 1.22, 40.59], [6.43, 0.48, 39.56], [-0.72, 2.75, 39.56], [0.56, 0.43, 39.56], [0.68, 3.69, 38.69], [7.77, 1.23, 38.07], [3.65, 1.94, 37.18], [0.69, 2.21, 37.18], [6.19, 1.98, 37.2], [2.09, 1.22, 36.17], [0.69, 3.67, 35.67], [0.77, 0.41, 34.79], [3.46, 0.48, 34.79], [2.06, 2.77, 34.79], [7.74, 1.23, 34.11]], "relaxed_positions_A": [[0.0, 2.46, 6.98], [2.14, 1.23, 8.68], [0.0, 0.0, 10.69], [0.0, 2.46, 12.35], [2.13, 1.23, 14.03], [2.13, 3.69, 16.04], [0.0, 2.46, 17.74], [2.13, 1.23, 20.7], [0.0, 0.0, 22.4], [0.0, 2.46, 24.41], [2.13, 1.23, 26.1], [2.16, 3.68, 27.78], [-0.03, 2.38, 29.78], [2.15, 1.22, 31.58], [-2.13, 6.15, 6.98], [0.01, 4.92, 8.68], [-2.13, 3.69, 10.69], [-2.13, 6.15, 12.35], [0.0, 4.92, 14.03], [0.0, 7.38, 16.04], [-2.13, 6.15, 17.74], [0.0, 4.92, 20.7], [-2.13, 3.69, 22.4], [-2.13, 6.15, 24.41], [0.0, 4.92, 26.1], [0.01, 7.35, 27.79], [-2.05, 6.2, 29.79], [0.02, 4.9, 31.5], [4.26, 2.46, 6.98], [6.4, 1.23, 8.68], [4.26, 0.0, 10.69], [4.26, 2.46, 12.35], [6.39, 1.23, 14.03], [6.39, 3.69, 16.04], [4.26, 2.46, 17.74], [6.39, 1.23, 20.7], [4.26, 0.0, 22.4], [4.26, 2.46, 24.41], [6.39, 1.23, 26.1], [6.41, 3.68, 27.79], [4.15, 2.52, 29.78], [6.4, 1.22, 31.49], [2.13, 6.15, 6.98], [4.27, 4.92, 8.68], [2.13, 3.69, 10.69], [2.13, 6.15, 12.35], [4.26, 4.92, 14.03], [4.26, 7.38, 16.04], [2.13, 6.15, 17.74], [4.26, 4.92, 20.7], [2.13, 3.69, 22.4], [2.13, 6.15, 24.41], [4.26, 4.92, 26.1], [8.53, 0.0, 27.79], [2.13, 6.16, 29.84], [4.28, 4.9, 31.49], [2.1, 6.14, 54.41], [-2.11, 5.45, 53.9], [3.6, 0.28, 53.9], [0.53, 5.3, 53.91], [4.93, 1.22, 53.01], [-0.75, 6.14, 52.48], [3.67, 6.88, 51.51], [0.67, 7.13, 51.51], [-2.31, 6.87, 51.5], [2.1, 6.14, 50.6], [4.94, 1.22, 49.99], [0.78, 5.35, 49.13], [3.43, 5.4, 49.13], [6.33, 0.29, 49.13], [-0.74, 6.14, 48.1], [2.1, 6.14, 47.72], [0.57, 6.93, 46.7], [-2.08, 6.88, 46.7], [-0.71, 4.61, 46.7], [4.94, 1.22, 45.84], [-0.74, 6.14, 45.21], [6.19, 0.49, 44.32], [0.68, 5.13, 44.32], [3.68, 0.5, 44.32], [2.1, 6.14, 43.44], [4.93, 1.22, 42.8], [3.44, 6.88, 41.95], [2.07, 4.61, 41.95], [0.78, 6.93, 41.95], [-0.74, 6.14, 40.92], [2.1, 6.14, 40.54], [-2.09, 5.4, 39.52], [3.54, 0.29, 39.52], [0.57, 5.35, 39.52], [4.94, 1.22, 38.65], [-0.75, 6.14, 38.04], [3.66, 6.88, 37.15], [0.68, 7.13, 37.15], [-2.31, 6.88, 37.13], [2.09, 6.14, 36.19], [4.93, 1.21, 35.65], [0.81, 5.32, 34.8], [3.44, 5.44, 34.79], [6.29, 0.28, 34.79], [-0.75, 6.12, 34.2], [6.36, 3.68, 54.41], [2.15, 2.99, 53.9], [3.6, 5.2, 53.9], [4.79, 2.84, 53.91], [4.93, 6.14, 53.01], [3.51, 3.68, 52.48], [-0.59, 4.42, 51.51], [4.93, 4.67, 51.51], [1.95, 4.41, 51.5], [6.36, 3.68, 50.6], [4.94, 6.14, 49.99], [5.04, 2.89, 49.13], [-0.83, 2.94, 49.13], [-2.19, 5.21, 49.13], [3.52, 3.68, 48.1], [6.36, 3.68, 47.72], [4.83, 4.47, 46.7], [2.18, 4.42, 46.7], [3.55, 2.15, 46.7], [4.94, 6.14, 45.84], [3.52, 3.68, 45.21], [-2.33, 5.41, 44.32], [4.94, 2.67, 44.32], [3.68, 5.42, 44.32], [6.36, 3.68, 43.44], [4.93, 6.14, 42.8], [-0.82, 4.42, 41.95], [6.33, 2.15, 41.95], [5.04, 4.47, 41.95], [3.52, 3.68, 40.92], [6.36, 3.68, 40.54], [2.17, 2.94, 39.52], [3.54, 5.21, 39.52], [4.83, 2.89, 39.52], [4.93, 6.14, 38.65], [3.52, 3.68, 38.04], [-0.61, 4.41, 37.14], [4.95, 4.67, 37.14], [1.95, 4.42, 37.15], [6.35, 3.68, 36.14], [4.93, 6.15, 35.65], [5.09, 2.82, 34.72], [-0.79, 3.02, 34.72], [-2.28, 5.2, 34.72], [3.54, 3.69, 34.2], [2.1, 1.22, 54.41], [6.41, 0.53, 53.9], [-0.66, 2.74, 53.9], [0.53, 0.38, 53.91], [0.67, 3.68, 53.01], [7.77, 1.22, 52.48], [3.67, 1.96, 51.51], [0.67, 2.21, 51.51], [6.21, 1.95, 51.5], [2.1, 1.22, 50.6], [0.68, 3.68, 49.99], [0.78, 0.43, 49.13], [3.43, 0.48, 49.13], [2.07, 2.75, 49.13], [7.78, 1.22, 48.1], [2.1, 1.22, 47.72], [0.57, 2.01, 46.7], [6.43, 1.96, 46.7], [3.55, 7.07, 46.7], [0.68, 3.68, 45.84], [7.78, 1.22, 45.21], [1.93, 2.95, 44.32], [0.68, 0.21, 44.32], [-0.58, 2.96, 44.32], [2.1, 1.22, 43.44], [0.67, 3.68, 42.8], [3.44, 1.96, 41.95], [-2.19, 7.07, 41.95], [0.78, 2.01, 41.95], [7.78, 1.22, 40.92], [2.1, 1.22, 40.54], [6.43, 0.48, 39.52], [-0.72, 2.75, 39.52], [0.57, 0.43, 39.52], [0.68, 3.68, 38.65], [7.78, 1.23, 38.04], [3.65, 1.95, 37.13], [0.68, 2.21, 37.13], [6.2, 1.97, 37.14], [2.09, 1.22, 36.13], [0.69, 3.68, 35.65], [0.81, 0.39, 34.72], [3.46, 0.52, 34.72], [2.02, 2.75, 34.72], [7.76, 1.23, 34.2]], "largest_force_eV_per_A": 0.017}, "notes_on_the_results": {"warnings": ["Spin–orbit coupling may close or invert GeSb₂Te₄'s gap, so its edges may be out by a few tenths of an eV.", "In the slab of Mg₄Nb₂O₉, the elements' potentials have shifted from the bulk's by amounts that differ by 0.30 eV, and their mean places its edges.", "The comparison with measurements had no search of the whole zone, and took every spin–orbit shift from r²SCAN, so it doesn't test how the edges of GeSb₂Te₄ are found here."]}, "run_times": ["structure search with the learned potential PET-MAD and D3 (191 atoms): 276 s on 16 vCPUs (Intel Xeon).", "r²SCAN+rVV10 potentials and edges of a bulk crystal in our DFT code, 2 runs (7 to 30 atoms): 8 to 18 s each on 16 vCPUs (AMD EPYC, Intel Xeon).", "HSE06 band edges of a bulk crystal in our DFT code (7 atoms): 31 s on 16 vCPUs (AMD EPYC).", "HSE06 band edges of a bulk crystal in our DFT code (30 atoms): 11 s on 60 vCPUs (AMD EPYC).", "r²SCAN+rVV10 relaxation of a slab in our DFT code, 3 runs (56 to 191 atoms): 43 to 632 s each on 16 vCPUs (AMD EPYC, Intel Xeon).", "r²SCAN+rVV10 single point of a slab in our DFT code, 3 runs (56 to 191 atoms): 46 to 787 s each on 16 vCPUs (AMD EPYC).", "HSE06 band edges of GeSb₂Te₄, at listed points and over the zone, in our DFT code (7 atoms): 35 s on 16 vCPUs (Intel Xeon).", "HSE06 band edges of GeSb₂Te₄ over the zone, without and with spin–orbit coupling, each started from r²SCAN, in our DFT code (7 atoms): 131 s on 16 vCPUs (Intel Xeon).", "HSE06 band edges of Mg₄Nb₂O₉, at listed points and over the zone, in our DFT code (30 atoms): 27 s on 16 vCPUs (AMD EPYC)."]}